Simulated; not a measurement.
{"formula": "V12MnSn3", "space_group": "Pmmm", "property": "orbital make-up of the electronic states", "method": {"name": "r²SCAN, with Löwdin's projections of the states", "program": "our DFT code", "known_error": "In our tests on 61 crystals, our DFT code and VASP agreed within 0.05 eV on a centre and 1 point on a share nine times in ten, but another choice of orbitals often changes a share by 10 to 60% of itself, and typically moves a centre by 0.1 eV, or by 0.3 for an early metal's d and 0.7 for a metal's p."}, "notes": ["Our DFT code projects the states on free atoms' orbitals, made orthogonal by Löwdin's method, and our own script averages over energy, so counts and shares are approximate.", "A shell's centre is the mean energy of the middle 80% of its filled states, over all its element's atoms, and its marks are the means around their 10% and 90% points. Its count includes its share of the bonds, so a formally empty shell has one too.", "Energies are from the Fermi level, and states are counted down to −12 eV, or −17 for V 3d, Sn 5s and Sn 5p. A shell may have gaps between its marks, so its centre is a mean and needn't be a level. Weight in a distant band can pull a mark far out, and the centre too.", "Densities of states are of both spins, and are converged to about 5%, except beside narrow peaks and in dips. Those at the Fermi level are averaged over about 0.1 eV, so beside a steep edge they take in its tail.", "The rest of the states lies in shells that aren't named, such as most elements' outer s, or in no orbital, as between the atoms. Most metals' empty p shells aren't projected on, so their neighbours' counts and shares take in part of that weight.", "These states are calculated without spin–orbit coupling, which would split Sn 5p.", "The remaining notes are on the crystal's structure and ground state.", "r²SCAN can give a metal moments that are too large, or that the real one lacks, and can choose the wrong order."], "caution": "The crystal's structure or ground state is in some doubt; see the notes after the results.", "values": {"filled_shells": {"V 3d": {"electrons_per_atom": 4.0, "centre_eV": -1.54, "lower_mark_eV": -3.5, "upper_mark_eV": -0.4}, "Mn 3d": {"electrons_per_atom": 5.7, "centre_eV": -2.48, "lower_mark_eV": -3.4, "upper_mark_eV": -0.9}, "Sn 5s": {"electrons_per_atom": 1.3, "centre_eV": -8.66, "lower_mark_eV": -9.6, "upper_mark_eV": -5.7}, "Sn 5p": {"electrons_per_atom": 3.2, "centre_eV": -3.52, "lower_mark_eV": -5.2, "upper_mark_eV": -1.5}}, "states_at_the_fermi_level_per_eV_per_atom": 0.84, "mean_states_per_eV_per_atom_in_ranges_from_the_fermi_level": {"−1.5 to 0 eV": 1.22, "−0.3 to 0 eV": 0.9, "0 to 0.3 eV": 0.93, "0 to 1.5 eV": 0.92}, "shares_at_the_fermi_level_percent": {"V 3d": 86, "Mn 3d": 3, "Sn 5p": 2, "the rest": 8}, "states_at_the_fermi_level_per_eV_per_atom_of_its_element": {"V 3d": 0.96, "Mn 3d": 0.46, "Sn 5s": 0.013, "Sn 5p": 0.1}}, "structure": {"cell": {"a": 4.905, "b": 4.871, "c": 9.761}, "sites": [["V", "2m", 0, 0.2619, 0], ["V", "2n", 0, 0.2475, 0.5], ["V", "2s", 0.5, 0, 0.1143], ["V", "2s", 0.5, 0, 0.3696], ["V", "4x", 0.2623, 0.5, 0.238], ["Mn", "1f", 0.5, 0.5, 0], ["Sn", "1h", 0.5, 0.5, 0.5], ["Sn", "2q", 0, 0, 0.249]], "relaxed_in": "r²SCAN", "starting_structure": "a guess, made by putting other elements into a known structure and scaling its cell"}, "ground_state": {"method": "r²SCAN", "program": "our DFT code", "energy_above_hull_meV_per_atom": 53, "magnetic_order": "antiferromagnetic", "kind_of_order_is_decided_in_this_method": false}, "notes_on_the_results": {"notes": ["Within 1.5 eV of the Fermi level the density of states, per eV and atom and averaged over about 0.1 eV, is highest (1.50) at −0.55 eV. It stays above half of that from −2.33 to +0.62 eV, which reaches beyond those 1.5 eV. Within 1.5 eV of the Fermi level it is lowest (0.71) at +0.70 eV.", "The remaining notes are on the crystal's structure and ground state.", "The magnetic order is undecided, since the lowest states are too close to rank with confidence."]}, "run_times": {"this_property": ["Our DFT code, r²SCAN single point with density of states (32 atoms, 147 k-points, 784-point k-mesh for the density of states, spin-polarised): 6.9 min on 16 vCPUs (Intel Xeon)."]}}